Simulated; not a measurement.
{"step": "Al(CH3)* → Al* + CH3*", "face": "Al₃Sc(111)", "method": "r²SCAN+rVV10 single points in two plane-wave PAW programs, our DFT code and VASP 6.6.1 (at 600 eV, mostly on its GW or hard potentials, with real-space projectors and from a rough start in RPBE), on a saddle and the minima on its two sides, as rev-vdW-DF2 made them from a learned potential's path. They share the slab of 64 atoms, the k-mesh and the smearing. Both values are without spin, so that they can be compared. rev-vdW-DF2 found no moment at the saddle, though r²SCAN may have a lower, magnetic state. The minima needn't be the lowest states of the reactants and products, and a star marks what is adsorbed. This tests the programs, and says nothing of the functional's own error.", "bonded": {"before": "Al to 3 Al", "top": "Al to 3 Al and 1 Sc; C to 1 Sc", "after": "Al to 3 Al; C to 1 Al and 1 Sc; H to 1 Sc"}, "top_above_the_minimum_before_it_eV": {"our DFT code": 1.385, "VASP": 1.381, "difference": "0.004 eV, 0.3% of their mean size"}, "top_above_the_minimum_after_it_eV": {"our DFT code": 0.997, "VASP": 1.002, "difference": "0.005 eV, 0.5% of their mean size"}, "run_times": ["r²SCAN+rVV10 single point on a slab in our DFT code, with a search for lower electronic states, 3 runs (69 atoms): 94 to 128 s each on 16 vCPUs (AMD EPYC)."]}